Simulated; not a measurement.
{"formula": "Fr2AgAsI6", "space_group": "Fm-3m", "property": "effective masses", "method": {"name": "r²SCAN+rVV10 without spin–orbit coupling or phonons, as the bare bands' conductivity masses, averaged over each edge's carriers at 300 K", "program": "The DFT code and BoltzTraP2 26.3.1", "known_error": "In our tests against HSE06 with spin–orbit coupling, r²SCAN's mean masses were 8% off for the electrons of 12 semiconductors and 13% off for the holes of nine, which were mostly too light."}, "notes": ["The distance to the next band is the least at one k-point, among the states within 0.1 eV of the edge.", "Spin–orbit coupling on its heavy atoms can change the masses markedly.", "The remaining notes are on the crystal's structure and ground state.", "Nearly all the compounds of Fr from which the hull is built are copies of like elements' compounds, so a missing competing phase is likelier than usual.", "r²SCAN+rVV10 puts Cu's and Ag's filled d levels too high, so such a compound's gap is typically 1 to 2 eV too narrow, and can close."], "values": {"electron_mass_mₑ": 0.19, "electron_density_of_states_mass_mₑ": 0.47, "effective_density_of_conduction_states_at_300_K_per_cm3": 8e+18, "conduction_bottom_at": "L", "distance_to_the_next_conduction_band_eV": 2.44, "hole_mass_mₑ": 0.35, "hole_density_of_states_mass_mₑ": 1.0, "effective_density_of_valence_states_at_300_K_per_cm3": 2.7e+19, "valence_top_at": "X", "distance_to_the_next_valence_band_eV": 0.41}, "structure": {"cell": {"a": 11.673}, "sites": [["Fr", "8c", 0.25, 0.25, 0.25], ["Ag", "4a", 0, 0, 0], ["As", "4b", 0.5, 0.5, 0.5], ["I", "24e", 0.2538, 0, 0]], "relaxed_in": "r²SCAN+rVV10", "starting_structure": "a guess, made by putting other elements into a known structure and scaling its cell"}, "ground_state": {"method": "r²SCAN+rVV10", "program": "dft", "energy_above_hull_meV_per_atom": 17, "magnetic_order": "none"}, "run_times": {"this_property": ["r²SCAN+rVV10 single point with band energies (10 atoms, 4×4×4 k-mesh, bands at 10 k-points): 45 s on 4 vCPUs (Intel Xeon).", "r²SCAN+rVV10 single point with band energies, 5 runs (10 atoms, 4×4×4 k-mesh): from 15 s (bands at 77 k-points) to 91 s (bands at 320 k-points) on 16 vCPUs, summing to 3.6 min.", "BoltzTraP2, band interpolation and Boltzmann transport (10 atoms, 3 bands, 385 irreducible k-points): 5 s on 4 vCPUs (Intel Xeon).", "Together these used 62 vCPU-minutes."]}}